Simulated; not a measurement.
{"formula": "IrPSe", "space_group": "Pbca", "property": "effective masses", "method": {"name": "r²SCAN without spin–orbit coupling or phonons, as the bare bands' conductivity masses, averaged over each edge's carriers at 300 K", "program": "The DFT code and BoltzTraP2 26.3.1", "known_error": "In our tests against HSE06 with spin–orbit coupling, r²SCAN's mean masses were 8% off for the electrons of 12 semiconductors and 13% off for the holes of nine, which were mostly too light."}, "notes": ["A carrier's mass is the harmonic mean over directions.", "The distance to the next band is the least at one k-point, among the states within 0.1 eV of the edge.", "Spin–orbit coupling on its heavy atoms can change the masses markedly.", "Coordinates of k are in the reciprocal axes of the conventional cell.", "The remaining notes are on the crystal's structure and ground state.", "The gap in r²SCAN is typically 20 to 30% too narrow, by our tests."], "caution": "Some of these results are doubtful; see the notes after them.", "structure": {"cell": {"a": 5.83, "b": 5.908, "c": 11.771}, "sites": [["Ir", "8c", 0.0167, 0.1843, 0.1187], ["P", "8c", 0.1208, 0.6808, 0.5666], ["Se", "8c", 0.115, 0.0829, 0.3244]], "relaxed_in": "r²SCAN", "starting_structure": "a guess, made by putting other elements into another crystal's structure, and relaxing or resizing it with learned potentials"}, "values": {"electron_mass_mₑ": 0.58, "electron_masses_by_direction_mₑ": {"along c": 0.43, "along a": 0.63, "along b": 0.82}, "electron_density_of_states_mass_mₑ": 1.9, "effective_density_of_conduction_states_at_300_K_per_cm3": 6.3e+19, "conduction_bottom_at": "near k = (0.11, 0, 0)", "distance_to_the_next_conduction_band_eV": 0.0, "hole_mass_mₑ": 0.64, "hole_masses_by_direction_mₑ": {"along c": 0.54, "along b": 0.64, "along a": 0.81}, "hole_density_of_states_mass_mₑ": 1.1, "effective_density_of_valence_states_at_300_K_per_cm3": 2.9e+19, "valence_top_at": "Γ", "distance_to_the_next_valence_band_eV": 0.0}, "ground_state": {"method": "r²SCAN", "program": "dft", "energy_above_hull_meV_per_atom": 14, "magnetic_order": "none"}, "notes_on_the_results": {"notes": ["HSE06 puts the valence top near k = (0.01, 0.39, 0), so the holes' masses may differ from these.", "The remaining notes are on the crystal's structure and ground state.", "The crystal lies 14 meV per atom above another structure of this formula, one from our own calculations in space group Pca2_1."]}, "run_times": {"this_property": ["r²SCAN single point with band energies, 6 runs (24 atoms, 24 k-points): from 28 s (bands at 208 k-points) to 1.8 min (bands at 320 k-points) on 16 vCPUs, summing to 5.1 min.", "r²SCAN single point with band energies (24 atoms, 24 k-points, bands at 1 k-point): 13 s on 4 vCPUs (Intel Xeon).", "BoltzTraP2, band interpolation and Boltzmann transport (24 atoms, 8 bands, 706 irreducible k-points): 13 s on 4 vCPUs (AMD EPYC).", "Together these used 84 vCPU-minutes."]}}